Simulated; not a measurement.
{"formula": "Ba2SrCu3F14", "space_group": "C2/c", "property": "Bader charges", "method": {"name": "r²SCAN, with Bader's analysis of the density", "program": "our DFT code", "known_error": "In our tests on over 100 crystals, our DFT code's and VASP's mean charges of an element differed by 0.01 e in the median, and by about 0.3 e at most, in perchlorates, where our DFT code's match a calculation with all the electrons."}, "notes": ["Sites are numbered by element in the order of the structure's list, and are given only where an element's atoms differ by 0.05 e or more.", "A Bader charge is not an oxidation state: in a salt it's usually smaller, and in an alloy it also counts how the atoms share the space.", "Our own script averages the atoms' charges, and gives any maximum of the density on a bond between two like atoms of a non-metal or metalloid to those atoms.", "The remaining notes are on the crystal's structure and ground state.", "r²SCAN can choose the wrong magnetic order, or give one to a crystal that really has none."], "caution": "The crystal's structure or ground state is in some doubt; see the notes after the results.", "values": {"mean_charges_e": {"Ba": 1.77, "Sr": 1.73, "Cu": 1.65, "F": -0.73}, "charges_of_unlike_sites_e": {"Cu1": 1.55, "Cu2": 1.7, "F1": -0.74, "F2": -0.75, "F3": -0.69, "F4": -0.72, "F5": -0.75, "F6": -0.74, "F7": -0.72}, "mean_basin_volumes_Å3": {"Ba": 23.7, "Sr": 15.8, "Cu": 7.4, "F": 13.3}}, "structure": {"cell": {"a": 13.675, "b": 5.336, "c": 14.894, "beta": 92.94}, "sites": [["Ba", "8f", 0.1956, 0.4558, 0.1152], ["Sr", "4e", 0, 0.9269, 0.25], ["Cu", "4a", 0, 0, 0], ["Cu", "8f", 0.1189, 0.4815, 0.3784], ["F", "8f", 0.0118, 0.469, 0.6612], ["F", "8f", 0.067, 0.0473, 0.1108], ["F", "8f", 0.0789, 0.2961, 0.4804], ["F", "8f", 0.1121, 0.2167, 0.9476], ["F", "8f", 0.1381, 0.1935, 0.3056], ["F", "8f", 0.164, 0.317, 0.7819], ["F", "8f", 0.2468, 0.4533, 0.4286]], "relaxed_in": "r²SCAN", "starting_structure": "a guess, made by putting other elements into another crystal's structure, and relaxing or resizing it with learned potentials"}, "ground_state": {"method": "r²SCAN", "program": "our DFT code", "energy_above_hull_meV_per_atom": 0, "magnetic_order": "antiferromagnetic"}, "notes_on_the_results": {"notes": ["The remaining notes are on the crystal's structure and ground state.", "The crystal's relaxation moved far from the starting structure.", "Without a U, the gap in r²SCAN of a compound with moments on an open d shell can be several times too narrow."]}, "run_times": {"this_property": ["Our DFT code, r²SCAN single point with Bader charges (80 atoms, 48 k-points, spin-polarised): 19 min on 16 vCPUs (AMD EPYC)."]}}